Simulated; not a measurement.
{"material": "I4₁md NbAs(001) on P-3m1 CaZn₂As₂(0001)", "family": "metals on semiconductors and insulators", "design": {"substrate": "CaZn2As2", "film": "NbAs", "fit": 1}, "method": "One abrupt interface between two stoichiometric slabs in vacuum, at 0 K, with the film strained to the substrate. The bulk runs that line the slabs up are on that build too, but HSE06's edges are from an earlier one, and keep the places that they have there against the middle of r²SCAN+rVV10's gap. Indices are on the axes of each space group's standard setting. Each crystal was relaxed beforehand in r²SCAN+rVV10 in VASP. The learned potential PET-MAD ranked its faces and endings, and with D3 chose the arrangement, and but for magnetic metals and some other magnets set the film's thinning and inner displacements and each slab's far face, which DFT holds as they are. On earlier builds of our DFT code (PAW, 480 eV, dipole correction), r²SCAN+rVV10 first relaxed up to 6 Å on each side of the interface, and the same atoms of each slab alone, for up to three pairs of endings. The reported pair is the one that then had the highest work of separation less the cost of its two cuts, which is the potential's less what the bare slabs gain in DFT. The (001) of NbAs is cut with its metal outermost. Wherever its bare slab's outer plane isn't yet wholly of As, the method starts that slab again with its outer bilayer slid and turned over, so that each Nb lies over an atom of As in the next bilayer, and each As over one of Nb. The film is then joined to the substrate again. PET-MAD, with D3, tries 48 placings of the two relaxed slabs as rigid bodies, and r²SCAN+rVV10 relaxes the best. That cell ends 0.20 J/m² above the first, so the first is reported. In the reported joined cell, NbAs's outer plane is still wholly of Nb. The other bare slab is the search's own, and may not be its lowest. Band edges are those of the unstrained bulk crystals in HSE06, plus any spin–orbit shift, lined up by the atoms' potentials in each slab's middle, and followed to the interface along any field there. The spin–orbit shifts of CaZn₂As₂ are from r²SCAN in VASP.", "check_against_measurements": {"summary": "The barriers were compared with published measurements on 249 pairs, whatever face was measured and with a pair's two barriers related by its measured gap, and were 0.45 eV off for electrons and 0.53 for holes (root mean square), with the largest misses on wide gaps. Their differences between two substrates under one metal beat predicting none, though for electrons only narrowly without the gaps of over 5 eV, but those between two metals on one substrate didn't: they were 0.44 eV off against 0.38, though 70% of those measured at 0.2 eV or more had the right sign. The works were compared with those of 62 pairs, mostly from liquid drops on ceramics or glass and then raised by 28% (the median by which the solid metals' calculated surface energies exceed their liquids' measured surface tensions), and were 0.76 J/m² too high on average, most of all on nitrides, SiC and diamond, and their differences were worse than predicting none (1.04 against 0.54 J/m²). The dipole is unchecked. Where two metals' barriers were calculated to differ by 0.65 eV or more, the measured difference was typically a third of that, so a ranking of metals is the calculation's, and may not hold in real contacts. The 25 electron barriers that were calculated at 0.6 eV or less, with 1.5 eV or more for holes, were 0.5 eV too low on average. About a fifth of the library was added after this comparison: most of its magnets, ordered alloys and semimetals, every crystal of over 24 atoms, and those with Pr, Nd or a noble gas. Eleven electron barriers with those metals, seven of them Cr's, were then 0.77 eV off, or 0.43 without Cr on BN, which was 2.2 eV too low. Three more were stopped unfinished.", "properties": {"electron barrier": {"bar": "missed, with an error in a change of substrate of 0.63 eV, against a bar of 0.40 and 1.31 for predicting no change", "least_change_taken_as_resolved": "0.65 eV"}, "hole barrier": {"bar": "missed, with an error in a change of substrate of 0.80 eV, against a bar of 0.40 and 1.71 for predicting no change", "least_change_taken_as_resolved": "0.8 eV"}}, "failed": {"a barrier's change between two metals on one substrate": "an error of 0.44 eV, against a bar of 0.40 and 0.38 for predicting no change", "work of separation": "an error in a change of 1.04 J/m², against a bar of 0.45 and 0.54 for predicting no change"}}, "known_limit": "Against measurements of liquid metals on crystals with a gap, this method's works of separation did worse than predicting no change. They are those of ideal, clean faces, and can be many times the measured ones, above all on diamond, SiC and nitrides.", "warnings": ["Nothing tests how far the two crystals would react in time, or whether this interface could be grown. Other faces, endings or oxygen contents can give very different values."], "caution": "Some of these results are doubtful; see the notes after them.", "substrate": {"formula": "CaZn2As2", "space_group": "P-3m1", "lattice_lengths_A": [4.134, 4.134, 6.963], "face": "(0001)", "cells_in_the_ending": 1, "outer_planes_before_relaxing": "Zn, As at 0.8 Å, Ca at 2.6 Å", "on_the_relaxed_bare_face": "each element's outermost atom lies at a depth of 0.0 Å for Zn, 0.4 Å for As and 2.3 Å for Ca", "hse06_gap_eV": 1.21, "r2scan_rvv10_gap_without_spin_orbit_coupling_eV": 0.9, "spin_orbit_coupling_included": true, "bare_ionisation_energy_eV": 4.57, "bare_electron_affinity_eV": 3.35}, "film": {"formula": "NbAs", "space_group": "I4_1md", "lattice_lengths_A": [3.454, 3.454, 11.718], "face": "(001)", "cells_in_the_ending": 1, "outer_planes_before_relaxing": "Nb, As at 1.0 Å, Nb at 2.9 Å", "on_the_relaxed_bare_face": "each element's outermost atom lies at a depth of 0.0 Å for As and 1.0 Å for Nb", "note": "The lattice lengths are the unstrained crystal's, and the bare levels the strained film's.", "bare_work_function_eV": 4.5}, "fit": "6 cells of NbAs(001) on 5 of CaZn₂As₂(0001), with [100] along [1-100], in 74.0 Å² and 148 atoms; the film is strained by +3.7% and −0.3% in the plane and −1.4% along its normal", "values": {"electron_barrier_eV": 0.65, "hole_barrier_eV": 0.57, "work_of_separation_J_per_m2": 0.83, "shortest_distance_across_A": 2.57, "interface_dipole_eV": 0.5}, "standard_errors": {}, "definitions": {"electron_barrier_eV": "The substrate's conduction edge less the Fermi level.", "hole_barrier_eV": "The Fermi level less the substrate's valence edge.", "work_of_separation_J_per_m2": "The energy to part the interface into two relaxed slabs, with the film still strained.", "shortest_distance_across_A": "The shortest distance between an atom of the substrate and one of the film.", "interface_dipole_eV": "How far joining raises the film's levels against the substrate's, from where a common vacuum level puts them."}, "search": ["the learned potential PET-MAD, with D3's dispersion, relaxed 32 placings, and has a work of separation of 2.65 J/m² for this one, against its own bare slabs", "CaZn₂As₂ ends, before relaxing and in one cell of its face, in Zn, As at 0.8 Å, Ca at 2.6 Å", "NbAs ends, before relaxing and in one cell of its face, in Nb, As at 1.0 Å, Nb at 2.9 Å"], "other_endings": [], "bonding": "shortest distance across 2.57 Å (Nb–Zn, the film's atom first); contacts within 1.17 times their covalent radii and 0.7 Å of both atoms' shortest: Nb–Zn 16.2 per nm² at 2.57–3.29 Å, As–Zn 2.7 per nm² at 2.69–2.71 Å, Nb–As 9.5 per nm² at 2.71–3.08 Å", "structure": {"cell_A": [[0.0, 7.16, 0.0], [-10.334, -3.58, 0.0], [0.0, 0.0, 50.4]], "symbols": "Zn As Ca As Zn Zn As Ca As Zn Zn As Ca As Zn Zn As Ca As Zn Zn As Ca As Zn Zn As Ca As Zn Zn As Ca As Zn Zn As Ca As Zn Zn As Ca As Zn Zn As Ca As Zn Zn As Ca As Zn Zn As Ca As Zn Zn As Ca As Zn Zn As Ca As Zn Zn As Ca As Zn Zn As Ca As Zn Zn As Ca As Zn Zn As Ca As Zn Zn As Ca As Zn Zn As Ca As Zn As Nb As Nb As Nb As Nb As Nb As Nb As Nb As Nb As Nb As Nb As Nb As Nb As Nb As Nb As Nb As Nb As Nb As Nb As Nb As Nb As Nb As Nb As Nb As Nb", "substrate_atoms": 100, "positions_from_the_learned_potential_A": [[-6.2, 1.19, 6.66], [-8.27, 2.39, 7.04], [-8.26, 0.0, 8.98], [-6.2, 1.19, 10.78], [-8.27, 2.39, 11.55], [-6.2, 1.19, 13.36], [-8.27, 2.39, 14.13], [-8.27, -0.0, 15.93], [-6.2, 1.19, 17.74], [-8.27, 2.39, 18.51], [-6.2, 1.19, 20.32], [-8.27, 2.39, 21.1], [-8.27, -0.0, 22.9], [-6.2, 1.19, 24.7], [-8.27, 2.39, 25.47], [-6.2, 1.19, 27.29], [-8.26, 2.38, 28.07], [-8.32, 0.0, 29.88], [-6.17, 1.23, 31.61], [-8.15, 2.47, 32.41], [-2.07, 1.19, 6.66], [-4.14, 2.39, 7.04], [-4.13, 0.0, 8.98], [-2.07, 1.19, 10.78], [-4.13, 2.39, 11.55], [-2.07, 1.19, 13.36], [-4.13, 2.39, 14.13], [-4.13, -0.0, 15.93], [-2.07, 1.19, 17.74], [-4.13, 2.39, 18.51], [-2.07, 1.19, 20.32], [-4.13, 2.39, 21.1], [-4.13, -0.0, 22.9], [-2.07, 1.19, 24.7], [-4.13, 2.39, 25.47], [-2.07, 1.19, 27.29], [-4.13, 2.39, 28.05], [-4.16, -0.0, 29.78], [-2.07, 1.24, 31.48], [-4.06, 2.3, 32.46], [-4.13, 4.77, 6.66], [-6.2, -1.19, 7.04], [-6.2, 3.58, 8.98], [-4.13, 4.77, 10.78], [-6.2, -1.19, 11.55], [-4.13, 4.77, 13.36], [-6.2, -1.19, 14.13], [-6.2, 3.58, 15.93], [-4.13, 4.77, 17.74], [-6.2, -1.19, 18.51], [-4.13, 4.77, 20.32], [-6.2, -1.19, 21.1], [-6.2, 3.58, 22.9], [-4.13, 4.77, 24.7], [-6.2, -1.19, 25.47], [-4.13, 4.77, 27.29], [-6.21, -1.19, 28.07], [-6.17, 3.6, 29.87], [-4.11, 4.68, 31.9], [-6.26, -1.08, 32.33], [-8.27, -2.39, 6.66], [-0.0, 2.39, 7.04], [-10.33, -3.57, 8.98], [-8.27, -2.39, 10.78], [0.0, 2.39, 11.55], [-8.27, -2.39, 13.36], [0.0, 2.39, 14.13], [0.0, 0.0, 15.93], [-8.27, -2.39, 17.74], [0.0, 2.39, 18.51], [-8.27, -2.39, 20.32], [0.0, 2.39, 21.1], [0.0, 0.0, 22.9], [-8.27, -2.39, 24.7], [0.0, 2.39, 25.47], [-8.27, -2.39, 27.29], [-0.01, 2.39, 28.06], [-10.3, 3.57, 29.81], [-8.28, -2.37, 31.68], [-0.09, 2.31, 32.46], [-10.33, 1.19, 6.66], [-2.07, 5.97, 7.04], [-2.06, 3.58, 8.98], [-0.0, 4.77, 10.78], [-2.07, 5.97, 11.55], [0.0, 4.77, 13.36], [-2.07, 5.97, 14.13], [-2.07, 3.58, 15.93], [0.0, 4.77, 17.74], [-2.07, 5.97, 18.51], [0.0, 4.77, 20.32], [-2.07, 5.97, 21.1], [-2.07, 3.58, 22.9], [0.0, 4.77, 24.7], [-2.07, 5.97, 25.47], [0.0, 4.77, 27.29], [-2.07, 5.97, 28.06], [-2.07, 3.63, 29.87], [-0.05, 4.7, 31.91], [-2.08, 6.14, 32.15], [-7.29, 4.47, 43.74], [-5.57, 2.68, 42.82], [-5.56, 4.47, 40.84], [-7.29, 2.68, 39.91], [-5.56, 2.69, 37.95], [-7.29, 4.47, 37.01], [-7.3, -0.9, 35.09], [-8.98, -2.71, 34.32], [-7.29, 0.89, 43.74], [-5.57, -0.9, 42.82], [-5.56, 0.89, 40.84], [-7.29, -0.89, 39.91], [-5.56, -0.89, 37.95], [-7.29, 0.89, 37.01], [-7.26, 2.67, 35.1], [-9.1, 0.88, 34.34], [-0.4, 0.89, 43.74], [-9.01, 2.68, 42.82], [-9.01, -2.69, 40.84], [-0.4, 6.26, 39.91], [-9.01, 2.68, 37.95], [-0.41, 0.9, 37.01], [-0.46, 2.66, 35.11], [-2.12, 0.9, 34.18], [-0.4, 4.47, 43.74], [-9.01, -0.9, 42.82], [-9.01, 0.89, 40.84], [-0.4, 2.68, 39.91], [-9.01, -0.9, 37.95], [-0.4, 4.48, 37.01], [-0.44, 6.28, 35.09], [-2.12, 4.48, 34.12], [-3.85, 0.89, 43.74], [-2.12, 6.26, 42.82], [-2.12, 0.89, 40.84], [-3.84, -0.89, 39.91], [-2.12, 6.26, 37.95], [-3.84, 0.9, 37.01], [-3.8, 2.67, 35.11], [-5.6, 0.88, 34.29], [-3.85, 4.47, 43.74], [-2.12, 2.68, 42.82], [-2.12, 4.47, 40.84], [-3.84, 2.68, 39.91], [-2.12, 2.69, 37.96], [-3.84, 4.48, 37.0], [-3.81, -0.88, 35.09], [-5.49, 4.47, 34.31]], "relaxed_positions_A": [[-6.2, 1.19, 6.66], [-8.27, 2.39, 7.04], [-8.26, 0.0, 8.98], [-6.2, 1.19, 10.78], [-8.27, 2.39, 11.55], [-6.2, 1.19, 13.36], [-8.27, 2.39, 14.13], [-8.27, 0.0, 15.93], [-6.2, 1.19, 17.74], [-8.27, 2.39, 18.51], [-6.2, 1.19, 20.32], [-8.27, 2.39, 21.1], [-8.27, 0.0, 22.9], [-6.2, 1.19, 24.7], [-8.27, 2.39, 25.47], [-6.2, 1.19, 27.29], [-8.25, 2.38, 28.07], [-8.31, -0.01, 29.91], [-6.12, 1.27, 31.53], [-8.08, 2.4, 32.5], [-2.07, 1.19, 6.66], [-4.14, 2.39, 7.04], [-4.13, 0.0, 8.98], [-2.07, 1.19, 10.78], [-4.13, 2.39, 11.55], [-2.07, 1.19, 13.36], [-4.13, 2.39, 14.13], [-4.13, 0.0, 15.93], [-2.07, 1.19, 17.74], [-4.13, 2.39, 18.51], [-2.07, 1.19, 20.32], [-4.13, 2.39, 21.1], [-4.13, 0.0, 22.9], [-2.07, 1.19, 24.7], [-4.13, 2.39, 25.47], [-2.07, 1.19, 27.29], [-4.13, 2.4, 28.04], [-4.13, -0.0, 29.75], [-2.05, 1.2, 31.42], [-4.03, 2.29, 32.45], [-4.13, 4.77, 6.66], [-6.2, -1.19, 7.04], [-6.2, 3.58, 8.98], [-4.13, 4.77, 10.78], [-6.2, -1.19, 11.55], [-4.13, 4.77, 13.36], [-6.2, -1.19, 14.13], [-6.2, 3.58, 15.93], [-4.13, 4.77, 17.74], [-6.2, -1.19, 18.51], [-4.13, 4.77, 20.32], [-6.2, -1.19, 21.1], [-6.2, 3.58, 22.9], [-4.13, 4.77, 24.7], [-6.2, -1.19, 25.47], [-4.13, 4.77, 27.29], [-6.21, -1.19, 28.05], [-6.15, 3.63, 29.87], [-4.07, 4.68, 31.86], [-6.1, -0.99, 32.21], [-8.27, -2.39, 6.66], [-0.0, 2.39, 7.04], [-10.33, -3.57, 8.98], [-8.27, -2.39, 10.78], [0.0, 2.39, 11.55], [-8.27, -2.39, 13.36], [0.0, 2.39, 14.13], [0.0, 0.0, 15.93], [-8.27, -2.39, 17.74], [0.0, 2.39, 18.51], [-8.27, -2.39, 20.32], [0.0, 2.39, 21.1], [0.0, 0.0, 22.9], [-8.27, -2.39, 24.7], [0.0, 2.39, 25.47], [-8.27, -2.39, 27.29], [0.01, 2.38, 28.07], [-10.25, 3.56, 29.87], [-8.14, -2.38, 31.89], [-0.15, 2.29, 32.53], [-10.33, 1.19, 6.66], [-2.07, 5.97, 7.04], [-2.06, 3.58, 8.98], [-0.0, 4.77, 10.78], [-2.07, 5.97, 11.55], [0.0, 4.77, 13.36], [-2.07, 5.97, 14.13], [-2.07, 3.58, 15.93], [0.0, 4.77, 17.74], [-2.07, 5.97, 18.51], [0.0, 4.77, 20.32], [-2.07, 5.97, 21.1], [-2.07, 3.58, 22.9], [0.0, 4.77, 24.7], [-2.07, 5.97, 25.47], [0.0, 4.77, 27.29], [-2.05, 5.97, 28.05], [-2.05, 3.61, 29.88], [-0.05, 4.68, 31.95], [-2.07, 6.14, 32.16], [-7.4, 4.51, 43.83], [-5.68, 2.72, 42.91], [-5.67, 4.51, 40.94], [-7.4, 2.73, 40.0], [-5.66, 2.74, 38.04], [-7.39, 4.52, 37.12], [-7.42, -0.84, 35.18], [-9.07, -2.72, 34.41], [-7.4, 0.93, 43.83], [-5.68, -0.86, 42.91], [-5.67, 0.93, 40.94], [-7.4, -0.85, 40.0], [-5.66, -0.84, 38.03], [-7.39, 0.94, 37.12], [-7.33, 2.71, 35.21], [-9.19, 0.97, 34.44], [-0.51, 0.93, 43.83], [-9.12, 2.72, 42.91], [-9.12, -2.65, 40.94], [-0.51, 6.31, 40.0], [-9.12, 2.74, 38.04], [-0.53, 0.95, 37.1], [-0.55, 2.7, 35.17], [-2.21, 0.94, 34.21], [-0.51, 4.51, 43.83], [-9.12, -0.86, 42.91], [-9.12, 0.93, 40.94], [-0.51, 2.73, 40.0], [-9.12, -0.85, 38.05], [-0.51, 4.52, 37.11], [-0.58, 6.33, 35.18], [-2.21, 4.51, 34.14], [-3.96, 0.93, 43.83], [-2.23, 6.3, 42.91], [-2.23, 0.93, 40.94], [-3.95, -0.85, 40.0], [-2.24, 6.32, 38.04], [-3.95, 0.95, 37.05], [-3.96, 2.72, 35.1], [-5.73, 0.91, 34.24], [-3.96, 4.51, 43.83], [-2.23, 2.72, 42.91], [-2.23, 4.51, 40.94], [-3.95, 2.73, 40.0], [-2.25, 2.74, 38.03], [-3.95, 4.53, 37.07], [-3.95, -0.84, 35.1], [-5.69, 4.55, 34.2]], "largest_force_eV_per_A": 0.054}, "notes_on_the_results": {"warnings": ["Alone, the slab of NbAs has rearranged, moving an atom of Nb by 2.1 Å. Its bare levels are that slab's, and the work is measured against it.", "The new slab is one more start, and not a search of the face's reconstructions, and the second joined cell is one more placing. A lower joined cell would have a higher work, and could have another line-up and dipole. The comparison with measurements had each search's own bare slabs and joined cell, so it doesn't test a work that is found this way."]}, "run_times": ["structure search with the learned potential PET-MAD and D3 (148 atoms): 127 s on 16 vCPUs (AMD EPYC).", "r²SCAN+rVV10 potentials and edges of a bulk crystal in our DFT code (5 atoms): 8 s on 16 vCPUs (Intel Xeon).", "HSE06 band edges of a bulk crystal in our DFT code (5 atoms): 12 s on 16 vCPUs (Intel Xeon).", "r²SCAN+rVV10 relaxation of a slab in our DFT code, 3 runs (48 to 148 atoms): 114 to 1,773 s each on 16 vCPUs (Intel Xeon).", "r²SCAN+rVV10 single point of a slab in our DFT code (148 atoms): 464 s on 60 vCPUs (Intel Xeon).", "r²SCAN+rVV10 single point of a slab in our DFT code, 2 runs (48 to 100 atoms): 136 to 471 s each on 16 vCPUs (AMD EPYC, Intel Xeon).", "r²SCAN+rVV10 single point of a slab in our DFT code, 2 runs (148 atoms): 160 to 236 s each on 32 vCPUs (AMD EPYC).", "r²SCAN+rVV10 single point of a slab in our DFT code (100 atoms): 110 s on 16 vCPUs (AMD EPYC).", "r²SCAN+rVV10 single point of a slab in our DFT code, 2 runs (48 atoms): 62 to 74 s each on 8 vCPUs (AMD EPYC).", "potentials and band edges of a bulk crystal in our DFT code, in r²SCAN+rVV10 (5 atoms): 17 s on 16 vCPUs (Intel Xeon).", "r²SCAN+rVV10 relaxation of a slab in our DFT code (48 atoms): 80 s on 8 vCPUs (AMD EPYC).", "search of a film's placings with the learned potential PET-MAD and D3 (148 atoms): 92 s on 16 vCPUs (AMD EPYC).", "r²SCAN+rVV10 relaxation of a slab in our DFT code (148 atoms): 323 s on 16 vCPUs (AMD EPYC).", "HSE06 band edges of CaZn₂As₂, at listed points and over the zone, in our DFT code (5 atoms): 13 s on 16 vCPUs (AMD EPYC)."]}